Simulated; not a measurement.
{"series": "Ag clusters on monolayer h-BN", "what_changes": "the number of atoms", "about": "These values are gathered from the members' own records, and the series may have further members that aren't given here. A pair of members is compared in the methods that have both. The methods disagree on it if two put it in opposite orders, each by more than any stated margin, and it's otherwise too close to tell if one is within that margin. Signs are counted likewise. A percentage is null where the mean size is within the margin. Agreement between methods doesn't show that they're right.", "quantities": [{"quantity": "heaped less flat, for the whole cluster (positive if flat is lower), in eV", "methods_and_checks": ["Slab DFT in our DFT code, on the lowest flat and heaped clusters that a search with learned potentials and DFT found. Each semilocal method relaxed those, and any hybrid's or VASP's values are single points. A positive binding is a gain. One that breaks or much stretches a bond of the slab counts as reacted, and is used only where no other was found, or where most clusters react. A cluster is heaped if an atom sits on top of others, or stands over 1.2 Å above one and clearly further from the slab, so an upright one counts. Any other is called flat, and can be tilted, puckered or even three-dimensional. Either may be a saddle. This method missed our own marks against measurements. In r²SCAN+rVV10, dimers' binding on metals had a median error of 47% (0.09 eV; always guessing the measured median gives 34%), too strong in 6 of 14, with the right sign in 10 of 11 changes over 0.1 eV. Lone atoms' binding, nearly all on metals, had a median error of 26% (0.53 eV; always guessing the measured median gives 15%), too strong in 21 of 26, with the right sign in 48 of 62 changes over 0.1 eV. Whether the flat cluster of six is the lower gave the observed wetting in 50 of 59 pairs, and wrongly said 'wets' in 9 and 'does not wet' in 0, while guessing that metals alone are wetted gets 50. No nitride, silica or passivated face was among these. The search can miss a form's lowest cluster, and the slab, its mesh or a sheet's cell can be too small. A search of twice the effort from another seed, on 25 random pairs whose surface mostly stays intact, ended over 0.1 eV lower for 8 of 129 structures and as much higher for 1 (by at most 1.2 eV, or 11% of that one's binding against free atoms). It found 6 forms that the first hadn't, and missed 3. With a denser mesh (and a metal one layer thicker) or a wider sheet, the binding per atom of 12 clusters of four against free atoms moved by at most 0.09 eV (2%). Heaped less flat moved by at most 0.11 eV (10% of its mean size), but for one case whose new search missed the lowest heap, by 2.0 eV."], "members": [{"member": "2 atoms", "r²SCAN+rVV10": -0.13, "HSE06+D3(BJ)": -0.07}, {"member": "4 atoms", "r²SCAN+rVV10": -0.11, "rev-vdW-DF2": -0.15, "HSE06+D3(BJ)": -0.07}, {"member": "5 atoms", "note": "Its own record lists doubts.", "r²SCAN+rVV10": 0.29, "PBEsol": 0.07, "rev-vdW-DF2": 0.33}, {"member": "6 atoms", "note": "Its own record lists doubts.", "r²SCAN+rVV10": 0.11, "PBEsol": 0.11, "rev-vdW-DF2": 0.19, "HSE06+D3(BJ)": 0.18}], "agreement": {"margin": 0.05, "all methods": {"on_each_member's_sign": {"agree": 4, "disagree": 0}, "on_each_pair's_order": {"agree": 3, "disagree": 0, "too_close_to_tell": 2}}, "HSE06+D3(BJ) against r²SCAN+rVV10": {"on_each_member's_sign": {"agree": 3, "disagree": 0}, "on_each_pair's_order": {"agree": 2, "disagree": 0, "too_close_to_tell": 1}, "mean_difference": 0.0567, "mean_absolute_difference_as_percent_of_the_mean_size": 48.6, "mean_absolute_difference_in_changes_between_members_as_percent_of_their_mean_size": 12.5}, "rev-vdW-DF2 against r²SCAN+rVV10": {"on_each_member's_sign": {"agree": 3, "disagree": 0}, "on_each_pair's_order": {"agree": 3, "disagree": 0}, "mean_difference": 0.0267, "mean_absolute_difference_as_percent_of_the_mean_size": 31.4, "mean_absolute_difference_in_changes_between_members_as_percent_of_their_mean_size": 30.0}, "PBEsol against r²SCAN+rVV10": {"on_each_member's_sign": {"agree": 2, "disagree": 0}, "on_each_pair's_order": {"agree": 0, "disagree": 0, "too_close_to_tell": 1}, "mean_difference": -0.11, "mean_absolute_difference_as_percent_of_the_mean_size": 55.0, "mean_absolute_difference_in_changes_between_members_as_percent_of_their_mean_size": 122.2}}}, {"quantity": "binding of the last atom, against a lone adatom, in eV", "methods_and_checks": ["Slab DFT in our DFT code, on the lowest flat and heaped clusters that a search with learned potentials and DFT found. Each semilocal method relaxed those, and any hybrid's or VASP's values are single points. A positive binding is a gain. One that breaks or much stretches a bond of the slab counts as reacted, and is used only where no other was found, or where most clusters react. A cluster is heaped if an atom sits on top of others, or stands over 1.2 Å above one and clearly further from the slab, so an upright one counts. Any other is called flat, and can be tilted, puckered or even three-dimensional. Either may be a saddle. This method missed our own marks against measurements. In r²SCAN+rVV10, dimers' binding on metals had a median error of 47% (0.09 eV; always guessing the measured median gives 34%), too strong in 6 of 14, with the right sign in 10 of 11 changes over 0.1 eV. Lone atoms' binding, nearly all on metals, had a median error of 26% (0.53 eV; always guessing the measured median gives 15%), too strong in 21 of 26, with the right sign in 48 of 62 changes over 0.1 eV. Whether the flat cluster of six is the lower gave the observed wetting in 50 of 59 pairs, and wrongly said 'wets' in 9 and 'does not wet' in 0, while guessing that metals alone are wetted gets 50. No nitride, silica or passivated face was among these. The search can miss a form's lowest cluster, and the slab, its mesh or a sheet's cell can be too small. A search of twice the effort from another seed, on 25 random pairs whose surface mostly stays intact, ended over 0.1 eV lower for 8 of 129 structures and as much higher for 1 (by at most 1.2 eV, or 11% of that one's binding against free atoms). It found 6 forms that the first hadn't, and missed 3. With a denser mesh (and a metal one layer thicker) or a wider sheet, the binding per atom of 12 clusters of four against free atoms moved by at most 0.09 eV (2%). Heaped less flat moved by at most 0.11 eV (10% of its mean size), but for one case whose new search missed the lowest heap, by 2.0 eV."], "members": [{"member": "2 atoms", "r²SCAN+rVV10": 1.78, "PBEsol": 2.11, "rev-vdW-DF2": 1.83, "HSE06+D3(BJ)": 1.62}, {"member": "3 atoms", "r²SCAN+rVV10": 1.01, "PBEsol": 1.1, "rev-vdW-DF2": 0.86}, {"member": "4 atoms", "r²SCAN+rVV10": 1.97, "PBEsol": 2.18, "rev-vdW-DF2": 1.94}, {"member": "5 atoms", "note": "Its own record lists doubts.", "r²SCAN+rVV10": 1.7, "PBEsol": 1.54, "rev-vdW-DF2": 1.5}, {"member": "6 atoms", "note": "Its own record lists doubts.", "r²SCAN+rVV10": 2.34, "PBEsol": 2.49, "rev-vdW-DF2": 2.25}], "agreement": {"margin": 0.05, "all methods": {"on_each_member's_sign": {"agree": 5, "disagree": 0}, "on_each_pair's_order": {"agree": 10, "disagree": 0}}, "PBEsol against r²SCAN+rVV10": {"on_each_member's_sign": {"agree": 5, "disagree": 0}, "on_each_pair's_order": {"agree": 10, "disagree": 0}, "mean_difference": 0.124, "mean_absolute_difference_as_percent_of_the_mean_size": 10.7, "mean_absolute_difference_in_changes_between_members_as_percent_of_their_mean_size": 37.5}, "rev-vdW-DF2 against r²SCAN+rVV10": {"on_each_member's_sign": {"agree": 5, "disagree": 0}, "on_each_pair's_order": {"agree": 10, "disagree": 0}, "mean_difference": -0.084, "mean_absolute_difference_as_percent_of_the_mean_size": 5.9, "mean_absolute_difference_in_changes_between_members_as_percent_of_their_mean_size": 21.2}}}, {"quantity": "energy per atom over the bulk metal, in eV", "methods_and_checks": ["Slab DFT in our DFT code, on the lowest flat and heaped clusters that a search with learned potentials and DFT found. Each semilocal method relaxed those, and any hybrid's or VASP's values are single points. A positive binding is a gain. One that breaks or much stretches a bond of the slab counts as reacted, and is used only where no other was found, or where most clusters react. A cluster is heaped if an atom sits on top of others, or stands over 1.2 Å above one and clearly further from the slab, so an upright one counts. Any other is called flat, and can be tilted, puckered or even three-dimensional. Either may be a saddle. This method missed our own marks against measurements. In r²SCAN+rVV10, dimers' binding on metals had a median error of 47% (0.09 eV; always guessing the measured median gives 34%), too strong in 6 of 14, with the right sign in 10 of 11 changes over 0.1 eV. Lone atoms' binding, nearly all on metals, had a median error of 26% (0.53 eV; always guessing the measured median gives 15%), too strong in 21 of 26, with the right sign in 48 of 62 changes over 0.1 eV. Whether the flat cluster of six is the lower gave the observed wetting in 50 of 59 pairs, and wrongly said 'wets' in 9 and 'does not wet' in 0, while guessing that metals alone are wetted gets 50. No nitride, silica or passivated face was among these. The search can miss a form's lowest cluster, and the slab, its mesh or a sheet's cell can be too small. A search of twice the effort from another seed, on 25 random pairs whose surface mostly stays intact, ended over 0.1 eV lower for 8 of 129 structures and as much higher for 1 (by at most 1.2 eV, or 11% of that one's binding against free atoms). It found 6 forms that the first hadn't, and missed 3. With a denser mesh (and a metal one layer thicker) or a wider sheet, the binding per atom of 12 clusters of four against free atoms moved by at most 0.09 eV (2%). Heaped less flat moved by at most 0.11 eV (10% of its mean size), but for one case whose new search missed the lowest heap, by 2.0 eV."], "members": [{"member": "2 atoms", "r²SCAN+rVV10": 1.99, "PBEsol": 1.9, "rev-vdW-DF2": 1.66}, {"member": "3 atoms", "r²SCAN+rVV10": 1.95, "PBEsol": 1.89, "rev-vdW-DF2": 1.68}, {"member": "4 atoms", "r²SCAN+rVV10": 1.69, "PBEsol": 1.61, "rev-vdW-DF2": 1.42}, {"member": "5 atoms", "note": "Its own record lists doubts.", "r²SCAN+rVV10": 1.59, "PBEsol": 1.57, "rev-vdW-DF2": 1.35}, {"member": "6 atoms", "note": "Its own record lists doubts.", "r²SCAN+rVV10": 1.41, "PBEsol": 1.39, "rev-vdW-DF2": 1.18}], "agreement": {"margin": 0.04, "all methods": {"on_each_member's_sign": {"agree": 5, "disagree": 0}, "on_each_pair's_order": {"agree": 8, "disagree": 0, "too_close_to_tell": 2}}, "PBEsol against r²SCAN+rVV10": {"on_each_member's_sign": {"agree": 5, "disagree": 0}, "on_each_pair's_order": {"agree": 8, "disagree": 0, "too_close_to_tell": 2}, "mean_difference": -0.054, "mean_absolute_difference_as_percent_of_the_mean_size": 3.1, "mean_absolute_difference_in_changes_between_members_as_percent_of_their_mean_size": 13.2}, "rev-vdW-DF2 against r²SCAN+rVV10": {"on_each_member's_sign": {"agree": 5, "disagree": 0}, "on_each_pair's_order": {"agree": 9, "disagree": 0, "too_close_to_tell": 1}, "mean_difference": -0.268, "mean_absolute_difference_as_percent_of_the_mean_size": 15.5, "mean_absolute_difference_in_changes_between_members_as_percent_of_their_mean_size": 15.1}}}]}